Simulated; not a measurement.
{"reaction": "WOCl4 + HI → W(OH)Cl4I", "what": "Addition in the gas: the H–I bond of HI adds across W=O, with I going to W.", "about": "One reaction of two uncharged molecules in the gas. The first is a precursor for atomic layer or chemical vapour deposition, a fragment of one or the product of its earlier exchanges, and the other a co-reactant, etchant, by-product or radical that it may meet. Such reactions run where doses overlap, and are only analogues of those on a surface. The reaction was listed by rule, so the same pair may react faster in another way, and its molecules may never have been made. Each is taken as a monomer, though some, such as BH3 and many of Al's, dimerise. Formulas show which atoms are joined, and no multiple bonds.", "method": {"program": "PySCF 2.15.1, in Gaussian basis sets with density fitting. Elements beyond Kr have scalar-relativistic core potentials, and lighter ones no relativity.", "search": "The learned potential OrbMol-v2 searched each molecule's shapes, conformers and spins. It sought the path from random guesses with the bonds half made, and by drawing the free molecules together, and followed each saddle down on both sides. Isomers of one complex are taken to interconvert freely.", "structures": "The lowest few forms of each molecule and the lowest path's saddles were relaxed in ωB97X-D3(BJ), in def2-TZVP with def2-SVP on C and H. So were that path's intermediates, and the reactants' complex and the deepest one where the potential binds them by over 34 kJ/mol, in one whole spin. That functional also gave the harmonic vibrations (by finite differences), the dipoles, the Mayer bond orders and the Hirshfeld charges, whose free atoms are spherical, spin-restricted Hartree–Fock ones.", "energies": "Single points on those structures in def2-TZVPD, with no counterpoise correction. ωB97M-V is the main method, and each molecule has the spin that is lowest in it. Open shells are unrestricted, and so is a singlet saddle, pair's complex or molecule with a partly filled d shell, where ωB97X-D3(BJ) finds that lower. Those states were tested for stability only in that functional, from which the others start. The d⁰ molecules of Cr, Ru and Os were tested too, unless a doubt says otherwise, but are taken as open shells only where all four functionals prefer that by 8 kJ/mol or more, since exact exchange favours it. Other singlet molecules are restricted and untested. r²SCAN has no exact exchange, and usually puts barriers too low. Spin–orbit coupling is left out, but for the levels of free O, OH and halogen atoms, which are from separate first-order PBE0 runs in our DFT code.", "CCSD(T)": "On restricted Hartree–Fock orbitals with a frozen core, in def2-TZVPP, plus MP2's change on going to def2-QZVPP. It isn't extrapolated to a complete basis. Transition metals' outer s and p shells, and the d shells of Ga to Br and In to I, are correlated in these valence bases with no counterpoise correction, which overbinds their saddles and complexes (by up to 26 kJ/mol, or 39%, in a few tests in MP2).", "thermal_terms": "Ideal gases at 1 bar, of rigid rotors with unscaled harmonic vibrations, each in one conformer. The entropy of modes under about 100 cm⁻¹ is damped by Grimme's formula. All the methods share these terms.", "rates": "Transition-state theory from the free reactants over each saddle, with Eckart's tunnelling. That is in series with their meeting, as hard spheres 5 Å across, and with the products' parting, by detailed balance with such a meeting (or for a single product, with its falling apart at kT/h). They're forward rates, in the limit of high pressure, with any complex in a steady state. An error of 10 kJ/mol changes one eightfold at 300 °C. The shared entropies' error can be tenfold too, and isn't in the spread."}, "known_errors": ["Against measurements on small molecules, ωB97M-V missed three of our five marks. Its reaction enthalpies are off by 7 kJ/mol on average (8%) in 27 cases with no transition metal, which passed, and by 20 (24%) in 14 with one, which missed. Its 16 rates of abstraction are off threefold on average, which passed. Its 12 other rates are off twentyfold, and their changes between like cases by 106%, which missed. The worst are its only two of transition metals: Ti(NMe2)4 with NH3 is ten million times too slow, for no known reason, and Fe(CO)4 with H2, which changes spin, 20,000 times too fast. Its 20 activation energies are off by 7 kJ/mol (42%), which missed. In that order CCSD(T), which lacks that Ti case, is off by 6%, 16%, elevenfold, eightfold and 21%. Four more cases have no calculated rate. Nearly all the rates are of silanes and germanes, and none is of Mo, W, Ru, Rh or Ir, nor of an exchange between centres, a silylation, an addition to an oxo or a transfer of O.", "In 47 random cases with a rate, most of them small, a separate search from other random starts gave one over ten times higher in 1 (2%), by 300,000 times, and over ten times lower in 2.", "DFT refines only the potential's lowest saddle for a stage, unless that fails. "], "molecules": {"WOCl4": {"spin": "singlet", "charges_e": ["W +0.69"], "dipole_D": 0.46, "symmetry_number": 4}, "HI": {"spin": "singlet", "reacting_bonds": ["H–I 1.61 Å, order 0.99"], "dipole_D": 0.51, "symmetry_number": 1}, "W(OH)Cl4I": {"spin": "singlet", "reacting_bonds": ["W–I 2.69 Å, order 1.05", "H–O 0.97 Å, order 0.91"], "charges_e": ["W +0.59"], "dipole_D": 2.0, "symmetry_number": 1}}, "the_parted_bond_in_the_product": "H–I 2.87 Å, order 0.00", "reaction_enthalpy_at_298_K_kJ_mol": {"ωB97M-V": 52.8, "PW6B95-D3(BJ)": 30.1, "PBE0-D3(BJ)": 28.5, "r²SCAN-D4": 29.2, "CCSD(T)": 52.6, "range": "24.3 kJ/mol, 63% of their mean size", "signs": "agree"}, "of_which_zero_point_kJ_mol": 13.3, "reaction_entropy_at_298_K_J_mol_K": -134.9, "ωB97M-V_reaction_free_energy_at_1_bar_kJ_mol": {"100 °C": 103.5, "200 °C": 117.5, "300 °C": 131.4, "400 °C": 145.2}, "paths": [{"whole_spin": "singlet", "tries": 192, "path": "The lowest found. A lower one may exist.", "stages": [{"saddle_between": "the reactants' complex and the product, by descents in DFT", "imaginary_mode_cm-1": "1360i", "enthalpy_over_the_free_reactants_at_298_K_kJ_mol": {"ωB97M-V": 107.3, "PW6B95-D3(BJ)": 88.5, "PBE0-D3(BJ)": 81.9, "r²SCAN-D4": 78.5, "CCSD(T)": 95.1, "range": "28.8 kJ/mol, 32% of their mean size", "signs": "agree"}, "of_which_zero_point_kJ_mol": -1.1, "entropy_at_298_K_J_mol_K": -144.2, "parting": ["H–I 1.82 Å, order 0.62"], "forming": ["W–I 2.92 Å, order 0.60", "H–O 1.32 Å, order 0.31"], "charge_on_the_first_reactants_atoms_e": -0.09, "structure_Å": "W 0.00 0.00 0.00; Cl 2.02 -0.85 -0.38; Cl -0.84 0.12 -2.16; Cl 0.69 2.15 -0.34; Cl -1.00 -2.05 0.09; O -0.06 0.20 1.74; I -2.61 1.12 0.70; H -1.28 0.70 1.86"}]}], "rates": {"°C": [100, 200, 300, 400], "log10_rate_constant_cm3_per_molecule_and_s": {"ωB97M-V": [-28.4, -25.3, -23.3, -21.8], "PW6B95-D3(BJ)": [-25.8, -23.3, -21.5, -20.3], "PBE0-D3(BJ)": [-24.9, -22.5, -20.9, -19.8], "r²SCAN-D4": [-24.4, -22.2, -20.6, -19.5], "CCSD(T)": [-26.7, -24.0, -22.2, -20.8], "range": [4.0, 3.1, 2.7, 2.3]}, "ωB97M-V_log10_chance_per_collision": [-18.8, -15.7, -13.7, -12.2], "ωB97M-V_limited_at_300_°C_by": "a saddle", "ωB97M-V_tunnelling_factor_at_the_highest_saddle": [4.0, 2.2, 1.7, 1.5]}, "doubts": ["A single product has to lose its energy in collisions, so at a reactor's low pressure the rate can be far lower, or the product may fall apart in another way."], "run_times": ["search over shapes, conformers and spins, with the learned potential OrbMol-v2, 3 runs (2 to 8 atoms): 7 to 38 s each on 4 vCPUs (AMD EPYC, Intel Xeon).", "ωB97X-D3(BJ) relaxations and vibrations, and single points in four functionals, in PySCF, 2 runs (6 to 8 atoms): 356 to 1,397 s each on 8 vCPUs (AMD EPYC).", "ωB97X-D3(BJ) relaxations and vibrations, and single points in four functionals, in PySCF (2 atoms): 11 s on 4 vCPUs (AMD EPYC).", "search for a reaction's path, with the learned potential OrbMol-v2, 2 runs (8 atoms): 159 to 167 s each on 16 vCPUs (AMD EPYC).", "ωB97X-D3(BJ) saddle search and vibrations, and single points in four functionals, in PySCF (8 atoms): 2,505 s on 8 vCPUs (AMD EPYC).", "CCSD(T) in a triple-zeta basis, and MP2 in that and a quadruple-zeta one, in PySCF, 2 runs (8 atoms): 2,626 to 2,962 s each on 16 vCPUs (AMD EPYC).", "CCSD(T) in a triple-zeta basis, and MP2 in that and a quadruple-zeta one, in PySCF (6 atoms): 892 s on 8 vCPUs (AMD EPYC).", "CCSD(T) in a triple-zeta basis, and MP2 in that and a quadruple-zeta one, in PySCF (2 atoms): 5 s on 4 vCPUs (AMD EPYC)."]}